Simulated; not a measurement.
{"formula": "MgIr4B3", "space_group": "Pmmm", "property": "plasma frequency and Fermi velocity", "method": {"name": "r²SCAN", "program": "The DFT code and BoltzTraP2 26.3.1", "known_error": "In our tests on 28 metals, its plasma frequencies missed the measured ones by 13% in the median and were mostly too high, most of all in the magnets Fe and FeSn, at 1.7 and 2.6 times the measured."}, "notes": ["BoltzTraP2 interpolated the bands from 546 irreducible k-points. The sums over the Fermi surface are at 300 K, without spin–orbit coupling. The plasma frequency is Drude's, unscreened. All electrons are taken to have one mean free path λ, which isn't calculated. Correlations that make electrons heavier are left out."], "structure": {"cell": {"a": 2.815, "b": 2.846, "c": 23.535}, "sites": [["Mg", "1a", 0, 0, 0], ["Mg", "1d", 0.5, 0, 0.5], ["Ir", "2q", 0, 0, 0.3062], ["Ir", "2r", 0, 0.5, 0.4137], ["Ir", "2s", 0.5, 0, 0.1977], ["Ir", "2t", 0.5, 0.5, 0.0875], ["B", "2q", 0, 0, 0.1228], ["B", "2r", 0, 0.5, 0.2399], ["B", "2s", 0.5, 0, 0.3758]], "relaxed_in": "r²SCAN", "starting_structure": "a guess, made by putting other elements into another crystal's structure, and relaxing or resizing it with learned potentials"}, "values": {"plasma_frequency_eV": 5.09, "rms_fermi_velocity_1e5_m_per_s": 6.66, "resistivity_times_mean_free_path_1e-16_ohm_m2": 13.5, "lowest_plasma_frequency_eV": 3.4, "highest_plasma_frequency_eV": 6.18, "resistivity_times_mean_free_path_along_best_axis_1e-16_ohm_m2": 9.27, "resistivity_times_mean_free_path_along_worst_axis_1e-16_ohm_m2": 34.4}, "ground_state": {"method": "r²SCAN", "program": "dft", "energy_above_hull_meV_per_atom": 7, "magnetic_order": "none"}, "notes_on_the_results": {"notes": ["The plasma frequency is 6.18 eV along b, 5.28 along a and 3.40 along c, with a root mean square of 5.09. On their own k-mesh, these sums have 0.26 states per eV and atom at the Fermi level.", "The resistivity times λ is 9.27 × 10⁻¹⁶ Ω m² along b, 11.6 along a and 34.4 along c, with a harmonic mean of 13.5."]}, "run_times": {"this_property": ["r²SCAN single point with band energies, 5 runs (16 atoms, 224 k-points): from 13 s (bands at 108 k-points) to 27 s (bands at 320 k-points) on 16 vCPUs (AMD EPYC), summing to 1.7 min.", "BoltzTraP2, band interpolation and Boltzmann transport, 3 runs (16 atoms, 13 bands): from 8 s (108 irreducible k-points) to 10 s (226 irreducible k-points) on 4 vCPUs (AMD EPYC), summing to 27 s.", "Together these used 29 vCPU-minutes."]}}